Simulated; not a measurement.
{"title": "Diffusion of W through TaC, as an interstitial", "series": ["Guests in TaC, between the sites", "W in conducting carbides, between the sites"], "method": "Plane-wave PAW DFT in our DFT code, in a neutral periodic cell of the ideal crystal, of fixed size, at 0 K, with no zero-point energy or spin–orbit coupling. The learned potential PET-OMat-S 1.0 proposed starting structures, and gives none of the values. r²SCAN relaxed them with quicker settings: a 2×2×2 k-mesh, a smearing of 0.2 eV, coarser grids, larger cores for a host's late metals, and plane waves that fade out around 390 eV. r²SCAN's energies are single points at those structures, on a 5×5×5 mesh (interpolated from a coarser one) with that cutoff at 390 eV and a search for lower electronic and magnetic states, and are extrapolated from a smearing of 0.1 eV to none. PBEsol, RPBE and optB86b-vdW gave single points on the coarse mesh, with spin only where r²SCAN has moments and with those structures stretched to each one's own lattice, and take r²SCAN's correction for the mesh. HSE06 did likewise at r²SCAN's lattice, for r²SCAN's lowest form and highest saddle alone, though a hybrid on so coarse a mesh is unreliable in a conductor. Tantalum has 13 valence electrons.", "search": "The potential found 10 forms and tried 38 paths between them. r²SCAN then made 16 relaxations, screened the saddles that could matter by single points, and made 5 climbing-image elastic bands, from bent starts. No saddle's vibrations were calculated. The search lets the guest push out a host atom that stays near, but adds no other defect to the ideal crystal. This is diffusion through the perfect lattice, while in a real film grain boundaries are often much faster.", "definitions": "The migration barrier is the highest saddle of the lowest path found on which the guest can travel without end, over the defect's lowest form. The highest saddle over the guest's own element is the solution energy plus the barrier. The guest comes from body-centred cubic W. The host's formation energy takes its carbon from diamond. A relaxation volume is by how much the defect would swell a free crystal, and directions are on the conventional cell's three axes.", "known_errors": "Interstitials' barriers in compounds haven't been checked against measurements. In tests, a final mesh 1.6 times as dense moved 9 barriers by 0.01 eV on average (0.4% of their size, and 0.03 eV at most), and 21 vacancies' formation energies by 0.03 eV on average (1.4% of their size, and 0.13 eV at most). Cells of twice the size moved 14 barriers by 0.09 eV on average (3.0% of their size, and 0.39 eV at most), and 12 vacancies' formation energies by 0.07 eV on average (2.3% of their size, and 0.29 eV at most). VASP in our DFT code's place moved 7 barriers by 0.01 eV on average (0.3% of their size, and 0.02 eV at most), and 4 vacancies' formation energies by 0.01 eV on average (0.3% of their size, and 0.02 eV at most). The search can miss a lower path or form. Of 53 routes that a test searched again, twice as hard and with other potentials, 4 ended with a saddle or a resting form over 0.1 eV lower, and 2 with one that much higher, by up to 23% of the barrier. ", "host": {"name": "TaC", "structure": "rock salt", "space_group": "Fm-3m (225)", "r²SCAN lattice constants, Å": [4.462, 4.462, 4.462], "r²SCAN bulk modulus, GPa": 336, "supercell": "128 sites, at least 12.62 Å from their images", "formation energy, eV per atom": {"r²SCAN": -0.74, "PBEsol": -0.68, "RPBE": -0.65, "optB86b-vdW": -0.7}, "r²SCAN mean Bader charges, e": {"Ta": 2.01, "C": -2.01}, "r²SCAN chemical potentials, in eV from the pure elements'": {"Ta-rich (where C vacancies cost nothing)": {"Ta": -0.85, "C": -0.63}, "C-rich": {"Ta": -1.48, "C": 0.0}}}, "values": {"migration barrier, eV": {"r²SCAN": 0.56, "PBEsol": 0.53, "RPBE": 0.56, "optB86b-vdW": 0.54, "HSE06": 0.52}, "solution energy, eV": {"r²SCAN": 11.63, "PBEsol": 11.7, "RPBE": 11.22, "optB86b-vdW": 11.44}, "highest saddle over the guest's own element, eV": {"r²SCAN": 12.19, "PBEsol": 12.22, "RPBE": 11.77, "optB86b-vdW": 11.98}, "directions": "That barrier is for travel in all three dimensions.", "agreement": "r²SCAN, PBEsol, RPBE and optB86b-vdW put the migration barrier from 0.53 to 0.56 eV, a spread of 5% of r²SCAN's value."}, "rates": {"about": "Each is log₁₀ of a rate in s⁻¹, as ν exp(−E/kT) with that functional's energy. ν is 2.1 THz, the frequency in a sine-shaped well of the limiting hop's r²SCAN height, length and mass. That leaves out the entropy and the number of equivalent hops, which can add two or more decades, and an error of 0.1 eV is 0.75 decades at 400 °C.", "one interstitial's passages over the highest saddle": {"100 °C": {"r²SCAN": 4.8, "PBEsol": 5.2, "RPBE": 4.8, "optB86b-vdW": 5.0}, "400 °C": {"r²SCAN": 8.2, "PBEsol": 8.4, "RPBE": 8.2, "optB86b-vdW": 8.3}, "800 °C": {"r²SCAN": 9.7, "PBEsol": 9.9, "RPBE": 9.7, "optB86b-vdW": 9.8}}}, "the lowest form, in r²SCAN": {"form": "The guest lies off the sites, 1.21 Å from the nearest. Empty or shared site: Ta (1.2 Å from the guest). An atom of Ta (2.3 Å from the guest) lies off the sites, 2.02 Å from an atom of C.", "guest's nearest atoms' distances, Å": {"C": [1.98, 1.98, 1.99], "Ta": [2.27, 2.57]}, "guest's Bader charge, e": 0.77, "guest's Bader volume, Å³": 12.3, "guest's moment, μB": 0.0, "relaxation volume, Å³": 27.9, "atoms around the guest (x y z from it, Å)": "C -1.76 0.65 -0.64; C 0.65 -1.76 -0.64; C 0.65 0.65 1.76; Ta 1.32 1.32 -1.30; Ta -1.73 -1.73 -0.79; Ta -1.73 0.81 1.74; Ta 0.81 -1.73 1.74; C -1.53 -1.53 1.54; C 0.75 0.75 -3.15; Ta -1.50 0.69 -2.89; Ta 0.70 -1.50 -2.89; C 0.74 3.17 -0.73; C 3.17 0.74 -0.73; Ta -1.50 2.90 -0.68; Ta 2.90 -1.50 -0.68; Ta 2.91 0.70 1.52; Ta 0.70 2.91 1.52"}, "the highest saddle, in r²SCAN": {"on a hop in which": "the guest moves 1.37 Å and an atom of Ta moves 1.23 Å", "guest's nearest atoms' distances, Å": {"C": [1.95, 1.95, 2.15], "Ta": [2.21, 2.47]}, "guest's Bader charge, e": 0.83, "guest's Bader volume, Å³": 11.9, "guest's moment, μB": 0.0, "relaxation volume, Å³": 26.9, "atoms around the guest (x y z from it, Å)": "C 1.74 -0.25 -0.85; C -0.85 -0.25 1.74; C -0.82 1.81 -0.82; Ta -1.54 -0.37 -1.54; Ta 1.73 -0.36 1.73; C -0.83 -2.34 -0.83; Ta -0.88 2.05 1.55; Ta 1.55 2.05 -0.88; C 1.42 1.89 1.42; Ta -0.80 -2.48 1.46; Ta 1.46 -2.48 -0.80; C 1.46 -2.51 1.46; Ta 1.44 -0.26 -3.06; Ta -3.06 -0.26 1.44; C -3.35 -0.26 -0.76; C -0.76 -0.26 -3.35"}, "path": {"about": "Energies here are r²SCAN's with the quicker settings, over form A, which is the lowest with the final ones. These hops can be repeated without end, and each round advances the guest by 1.58 Å along [1 0 1] on average.", "forms": {"A": {"energy, eV": 0.0, "form": "The guest lies off the sites, 1.21 Å from the nearest. Empty or shared site: Ta (1.2 Å from the guest). An atom of Ta (2.3 Å from the guest) lies off the sites, 2.02 Å from an atom of C."}}, "hops": [{"from": "A", "to": "A", "in which": "the guest moves 1.37 Å and an atom of Ta moves 1.23 Å", "top, eV": 0.57}, {"from": "A", "to": "A", "in which": "the guest moves 1.17 Å", "top, eV": 0.48}]}, "run_times": ["r²SCAN relaxation of the perfect supercell, in our DFT code (128 atoms): 65 s on 16 vCPUs (AMD EPYC).", "r²SCAN single points at the full cutoff, on the fine mesh with a search for lower electronic states, and on the coarse mesh, in our DFT code, 4 runs (128 to 129 atoms): 633 to 827 s each on 16 vCPUs (AMD EPYC, Intel Xeon).", "single points in PBEsol, RPBE, optB86b-vdW, in our DFT code, 2 runs (128 to 129 atoms): 100 to 520 s each on 8 vCPUs (AMD EPYC).", "relaxations of a reference crystal or molecule in each functional, in our DFT code, 8 runs (1 to 8 atoms): 4 to 12 s each on 8 vCPUs (AMD EPYC).", "a search for forms and paths with the learned potential PET-OMat-S 1.0, which only proposes structures (129 atoms): 774 s on 8 vCPUs (Intel Xeon).", "a stretch of the search for the lowest path, which is many r²SCAN relaxations and elastic bands, in our DFT code, 2 runs (129 atoms): 196 to 3,025 s each on 16 vCPUs (AMD EPYC).", "single points in HSE06, in our DFT code (129 atoms): 41 s on one H200."]}